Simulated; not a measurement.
{"property": "ideal shear strength", "host": "Ru", "host_structure": "hcp", "load": "shear on (1 1 -2 0) along [0 0 0 1]", "series": ["Ideal strengths of hcp Ru", "The ideal strength of hcp crystals in shear on (1 1 -2 0) along [0 0 0 1]"], "definition": "The crystal's (1 1 -2 0) planes, whose normal is z, are sheared evenly towards [0 0 0 1], which is x, with its atoms and the other five stresses relaxed. The ideal strength is the first peak of the true stress against the engineering strain, along a path that keeps the cell's periodicity and the symmetry that the load leaves. It is an upper bound for a crystal with no defects, and real ones usually fail far below it.", "method": "r²SCAN, PBEsol and RPBE each relaxed the crystal and followed its own path, in VASP 6.6.1 (a patched build), in a cell of 2 atoms with 13,122 k-points and Methfessel–Paxton smearing of 0.16 eV. All values are from plane waves to 600 eV and the PAW dataset Ru_sv_GW. Stresses were corrected for the basis's Pulay stress. An optimiser of ours relaxed whatever the load's symmetry leaves free, until what was left should change the stress by about 1% or 0.02 GPa, though a point, even the peak, can be some 6% high where the crystal is about to give way. The highest point was then nudged, within that symmetry, and relaxed again more tightly. A fall of under 2% or 0.12 GPa isn't counted as a peak. The peak is the highest calculated point, so its strain can be off by half a step, and its stress can be about 2% low. The runs had no spin, and at the highest stress a start from parallel moments found no lower state. r²SCAN's path was tested near its highest stress, and further back if it was unstable there. The test took the phonons by finite displacements (Phonopy), at the 16 wavevectors of a supercell of 32 atoms with 216 k-points, and long waves in every direction from the elastic constants under that stress. It misses instabilities at other wavevectors, and any that has healed by that strain. Wavevectors are in the conventional cell's reciprocal vectors. There is no spin–orbit coupling, zero-point motion or temperature.", "known_errors": "On the cases calculated so far, the main method missed its check against published measurements, most of them taken from abstracts or at second hand: a crystal's lowest limit in shear differed from the stress at an indenter's first pop-in by 38% (1.9 GPa) at the median of 22 crystals, and was the higher in 12, and the order was right in 83% of the pairs whose measurements differ by over 30%. In a sample of cases, a finer k-mesh with less smearing moved most peaks by under 1%, but several metals' by up to 7%. Where a curve pauses, the mesh can also decide whether that pause counts as the first peak, and so change the value severalfold. Single points in a second code, our DFT code, on the same structures gave most peak stresses within 2%, and all over 1 GPa within 6%. A metal's first slope is less certain than its peak. ", "peak_stress_GPa": {"r2SCAN": 21.4, "PBEsol": 22.5, "RPBE": 19.1}, "agreement": "The methods span 3.4 GPa, or 16% of their mean size.", "strain_at_the_peak_percent": {"r2SCAN": 17.5, "PBEsol": 17.5, "RPBE": 17.5}, "how_the_path_ends": {"r2SCAN, PBEsol and RPBE": "The stress passes through a smooth peak."}, "earlier_instability": "In r²SCAN the path becomes unstable at about 10.6% strain and 17.9 GPa, which is 83% of its highest stress, by a soft phonon at q = (0.5, -0.5, 0). Beyond that the crystal would leave this path. It may fail there, or turn into a less symmetric form that carries more, which wasn't followed.", "peak_stress_over_modulus_under_this_load_r2SCAN": 0.108, "unstrained_crystal": {"space_group": "P6_3/mmc (194)", "conventional_cell_to_which_the_indices_refer": {"r2SCAN": {"a_ang": 2.704, "c_ang": 4.26, "gamma": 120.0}, "PBEsol": {"a_ang": 2.692, "c_ang": 4.247, "gamma": 120.0}, "RPBE": {"a_ang": 2.735, "c_ang": 4.311, "gamma": 120.0}}, "modulus_under_this_load_from_the_elastic_constants_r2SCAN_GPa": 199, "the_same_from_a_parabola_through_the_path's_first_three_points_r2SCAN_GPa": 200, "structure_r2SCAN": {"cell_ang": [[0.0, 2.342, 1.352], [0.0, -2.342, 1.352], [4.26, 0.0, 0.0]], "atoms_ang": ["Ru 1.065 -0.781 1.352", "Ru 3.195 0.781 1.352"]}}, "path_r2SCAN": {"columns": ["strain_percent", "stress_GPa", "energy_meV_per_atom", "volume_change_percent", "strain_along_z_percent", "the_Ru–Ru_bond_that_stretches_most_ang"], "rows": ["0.0 | 0.0 | 0.0 | 0.0 | 0.0 | 2.641", "1.4 | 2.78 | 1.6 | 0.0 | 0.0 | 2.657", "3.5 | 6.87 | 10.2 | 0.1 | 0.0 | 2.682", "7.0 | 13.2 | 39.8 | 0.3 | 0.1 | 2.727", "10.5 | 17.8 | 85.7 | 0.7 | 0.2 | 2.778", "14.0 | 20.6 | 141.9 | 1.2 | 0.2 | 2.837", "17.5 | 21.4 | 202.9 | 1.8 | 0.1 | 2.903", "19.2 | 20.9 | 233.0 | 2.0 | -0.1 | 2.94", "21.0 | 19.4 | 261.2 | 2.3 | -0.4 | 2.981"]}, "tests_of_stability_r2SCAN": {"columns": ["strain_percent", "lowest_phonon", "stiffness_of_the_softest_long_wave_GPa"], "rows": ["7.0 | 3.23 THz at q = (0.5, -0.5, 0) | 149.7", "10.5 | 0.44 THz at q = (0.5, -0.5, 0) | 89.4", "14.0 | 3.44i THz at q = (0.5, -0.5, 0) | 37.3"]}, "path_PBEsol_strain_percent_and_stress_GPa": "0.0 0.0; 1.4 2.88; 3.5 7.13; 7.0 13.7; 10.5 18.6; 14.0 21.5; 17.5 22.5; 19.2 21.9; 21.0 20.4", "path_RPBE_strain_percent_and_stress_GPa": "0.0 0.0; 1.4 2.5; 3.5 6.17; 7.0 11.8; 10.5 16.0; 14.0 18.4; 17.5 19.1; 19.2 18.6; 21.0 17.3", "at_the_highest_stress_r2SCAN": {"space_group": "C2/c (15)", "stresses_xx_yy_zz_yz_xz_xy_GPa_tension_positive": [0.0, 0.0, -0.01, 0.0, 21.4, 0.0], "bonds_in_the_cell_with_their_lengths_unstrained_and_here_ang": ["2 Ru–Ru: 2.64 to 2.90", "2 Ru–Ru: 2.70 to 2.75", "4 Ru–Ru: 2.70 to 2.71", "2 Ru–Ru: 2.64 to 2.61", "2 Ru–Ru: 2.64 to 2.52"], "structure": {"cell_ang": [[0.237, 2.335, 1.353], [0.237, -2.335, 1.353], [4.345, 0.0, 0.0]], "atoms_ang": ["Ru 1.323 -0.722 1.353", "Ru 3.495 0.722 1.353"]}}, "run_times": ["r²SCAN relaxation of the crystal, in VASP (2 atoms): 491 s on 16 vCPUs (AMD EPYC).", "r²SCAN relaxations along the path, in VASP, 4 runs (2 atoms): 1,384 to 1,784 s each on 16 vCPUs (AMD EPYC).", "r²SCAN single point at the peak, and a trial of moments, in VASP (2 atoms): 1,434 s on 16 vCPUs (AMD EPYC).", "r²SCAN phonons and stiffness of the unstrained crystal, in VASP (36 atoms): 9,406 s on 32 vCPUs (AMD EPYC).", "r²SCAN phonons and stiffness of the strained crystal, in VASP, 3 runs (32 atoms): 16,602 to 25,397 s each on 32 vCPUs (AMD EPYC).", "PBEsol relaxation of the crystal, in VASP (2 atoms): 73 s on 16 vCPUs (AMD EPYC).", "PBEsol relaxations along the path, in VASP, 2 runs (2 atoms): 1,226 to 1,323 s each on 16 vCPUs (AMD EPYC).", "RPBE relaxation of the crystal, in VASP (2 atoms): 80 s on 16 vCPUs (AMD EPYC).", "RPBE relaxations along the path, in VASP, 2 runs (2 atoms): 1,310 to 1,416 s each on 16 vCPUs (AMD EPYC)."]}